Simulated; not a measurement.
{"formula": "Ra3CoN3", "space_group": "P6_3/m", "property": "magnetic ground state among collinear orders", "method": {"name": "r²SCAN", "program": "dft", "known_error": "On metals of V to Ni other than oxides and halides in our tests, it told rightly whether a magnet has a net moment or is an antiferromagnet in 82 of 96, made strong magnets' net moments 14% too large on average, and gave moments to 13 of 22 that have no magnetic order."}, "notes": ["The moments are spins alone, and a site's is that within a sphere whose radius is about 0.4 of its atom's shortest bond.", "The values with spin–orbit coupling rest on a further run, with no atom moved and the spins started along c. All the others leave it out.", "One compound that might be among its lowest competing phases, RaCoN (structure by analogy, space group Pnma, with 60 atoms in its primitive cell), went uncalculated, so the energy above the hull may be too low.", "Nearly all the compounds of Ra from which the hull is built are copies of like elements' compounds, so a missing competing phase is likelier than usual.", "Plain r²SCAN's moments in the antiferromagnetic metals that we tested were about right where the measured ones are large, but 1 to 2 μB too high where those are about 2 μB or less. Plain r²SCAN also gives moments, small or large, to many metals that have no magnetic order."], "caution": "Some of these results are doubtful; see the notes after them.", "values": {"magnetic_order": "antiferromagnetic", "kind_of_order_is_decided_in_this_method": true, "net_moment_μB_per_formula_unit": 0.0, "site_moments_μB": {"Co": [1.8, -1.8], "N": [0.21, -0.21]}, "with_spin_orbit": {"sizes_of_spin_moments_μB": {"Co": 1.8, "N": 0.21}}, "without_it_on_the_same_k_points": {"sizes_of_spin_moments_μB": {"Co": 1.8, "N": 0.21}}, "list_of_orders": [{"order": "the ground state's order (spins opposed in all of the Co–Co pairs at 5.61 Å and half at 5.65 Å)", "energy_meV_per_magnetic_atom": -36}, {"order": "spins opposed in none of the Co–Co pairs at 5.61 Å and 1/3 at 5.65 Å", "energy_meV_per_magnetic_atom": -15.6}, {"order": "spins opposed in none of the Co–Co pairs at 5.61 Å and 2/3 at 5.65 Å", "energy_meV_per_magnetic_atom": -3.0}, {"order": "parallel spins", "energy_meV_per_magnetic_atom": 0}]}, "structure": {"cell": {"a": 8.494, "c": 5.596}, "sites": [["Ra", "6h", 0.3624, 0.0698, 0.25], ["Co", "2c", "1/3", "2/3", 0.25], ["N", "6h", 0.1333, 0.6811, 0.25]], "relaxed_in": "r²SCAN", "starting_structure": "a guess, made by putting other elements into another crystal's structure, with its cell estimated from like compounds, by learned potentials and a fit to DFT's volumes"}, "ground_state": {"method": "r²SCAN", "program": "dft", "energy_above_hull_meV_per_atom": 0}, "notes_on_the_results": {"notes": ["By their coarse meshes of k-points, the list's energies can be several meV off.", "Spins are opposed in all of the Co–Co pairs at 5.60 Å and in half at 5.65 Å. The spins form (001) layers 2.8 Å apart, two up and two down.", "This is the lowest state found from eight collinear starts. The list's distances and energies, per Co, are from rougher runs with fewer k-points, on the structure relaxed from parallel spins. With the two compared states relaxed and with the full k-points, this state lies 37 meV per Co below parallel spins. The list leaves out further states, from +36 up.", "By our own fit to the orders' energies, the couplings compete. So a non-collinear order, which this search leaves out, is likely to be lower."]}}